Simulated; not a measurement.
{"formula": "YP7", "space_group": "P2_1/c", "property": "electric field gradients and quadrupole couplings", "method": {"name": "r²SCAN", "program": "dft", "known_error": "In our tests on 74 crystals, 83 quadrupole couplings of various elements lay typically 10% from the measured ones, and within 25% four times in five, though small ones can be far off."}, "notes": ["The gradients are for atoms at rest. Vzz is the tensor's principal value of largest size. A site's number counts its element's sites in the structure's order."], "caution": "Some of these results are doubtful; see the notes after them.", "structure": {"cell": {"a": 6.787, "b": 11.562, "c": 10.046, "beta": 128.75}, "sites": [["Y", "4e", 0.1107, 0.152, 0.2166], ["P", "4e", 0.1653, 0.0131, 0.5052], ["P", "4e", 0.2545, 0.5969, 0.6713], ["P", "4e", 0.2834, 0.72, 0.2503], ["P", "4e", 0.3064, 0.1905, 0.0282], ["P", "4e", 0.3068, 0.0321, 0.9092], ["P", "4e", 0.3066, 0.6619, 0.0494], ["P", "4e", 0.361, 0.1155, 0.738]], "relaxed_in": "r²SCAN", "starting_structure": "a guess, made by putting other elements into another crystal's structure, and relaxing or resizing it with learned potentials"}, "values": {"sites": {"Y": {"Vzz_1e21_V_per_m2": 4.15, "asymmetry": 0.92}, "P1": {"Vzz_1e21_V_per_m2": -7.38, "asymmetry": 0.15, "Vzz_axis": "at 57° to its shortest bond (to P)"}, "P2": {"Vzz_1e21_V_per_m2": -11.7, "asymmetry": 0.53, "Vzz_axis": "at 89° to its shortest bond (to P)"}, "P3": {"Vzz_1e21_V_per_m2": -7.81, "asymmetry": 0.15, "Vzz_axis": "at 56° to its shortest bond (to P)"}, "P4": {"Vzz_1e21_V_per_m2": -11.1, "asymmetry": 0.63, "Vzz_axis": "at 88° to its shortest bond (to P)"}, "P5": {"Vzz_1e21_V_per_m2": -7.11, "asymmetry": 0.22, "Vzz_axis": "at 59° to its shortest bond (to P)"}, "P6": {"Vzz_1e21_V_per_m2": -9.61, "asymmetry": 0.75, "Vzz_axis": "at 86° to its shortest bond (to P)"}, "P7": {"Vzz_1e21_V_per_m2": -7.57, "asymmetry": 0.18, "Vzz_axis": "at 62° to its shortest bond (to P)"}}}, "ground_state": {"method": "r²SCAN", "program": "dft", "energy_above_hull_meV_per_atom": 49, "magnetic_order": "none"}, "notes_on_the_results": {"notes": ["By Löwdin's projections, P2's p orbital along the axis of Vzz holds 1.55 electrons, and the two across it 1.02 each on average; P4's p orbital along the axis of Vzz holds 1.53 electrons, and the two across it 1.04 each on average; P6's p orbital along the axis of Vzz holds 1.51 electrons, and the two across it 1.04 each on average. These counts move charge from anions to cations, so they compare only between sites with like neighbours, and to about 0.03 electron. In our tests such counts followed large changes of a gradient, but not always those of about 10%.", "Where the asymmetry is near 1, Vzz's sign and axis say little.", "The remaining notes are on the crystal's structure and ground state.", "At its size, the gap in r²SCAN is typically 20 to 40% too narrow, by our tests, and can be under half the real one."]}, "run_times": {"this_property": ["r²SCAN single point with electric field gradients (32 atoms, 72 k-points): 14 s on 16 vCPUs (AMD EPYC).", "r²SCAN single point (32 atoms, 72 k-points): 22 s on 16 vCPUs (AMD EPYC).", "Together these used 9.6 vCPU-minutes."]}}